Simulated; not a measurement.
{"formula": "RbScP2S6", "space_group": "Fdd2", "property": "orbital make-up of the electronic states", "method": {"name": "r²SCAN+rVV10, with Löwdin's projections of the states", "program": "our DFT code", "known_error": "In our tests on 61 crystals, our DFT code and VASP agreed within 0.05 eV on a centre and 1 point on a share nine times in ten, but another choice of orbitals often changes a share by 10 to 60% of itself, and typically moves a centre by 0.1 eV, or by 0.3 for an early metal's d and 0.7 for a metal's p."}, "notes": ["Our DFT code projects the states on free atoms' orbitals, made orthogonal by Löwdin's method, and our own script averages over energy, so counts and shares are approximate.", "A shell's centre is the mean energy of the middle 80% of its filled states, over all its element's atoms, and its marks are the means around their 10% and 90% points. Its count includes its share of the bonds, so a formally empty shell has one too.", "Energies are from the valence-band top, and states are counted down to −17 eV. A shell may have gaps between its marks, so its centre is a mean and needn't be a level. Weight in a distant band can pull a mark far out, and the centre too.", "The shares of the highest filled and the lowest empty state are means over any states that are degenerate with them. Those within 0.3 eV can differ, since a flatter band nearby can outweigh that state.", "The rest of the states lies in shells that aren't named, such as most elements' outer s, or in no orbital, as between the atoms. Most metals' empty p shells aren't projected on, so their neighbours' counts and shares take in part of that weight.", "The d shell of Sc is wide enough to take in part of the neighbours' states, so its weight in the filled states can be too high.", "These states are calculated without spin–orbit coupling, which would split Rb 4p.", "The remaining notes are on the crystal's structure and ground state.", "The gap in r²SCAN+rVV10 is typically 20 to 30% too narrow, by our tests."], "structure": {"cell": {"a": 9.714, "b": 10.701, "c": 22.138}, "sites": [["Rb", "8a", 0, 0, 0], ["Sc", "8a", 0, 0, 0.3544], ["P", "16b", 0.0953, 0.4368, 0.6905], ["S", "16b", 0.0256, 0.2412, 0.3737], ["S", "16b", 0.0379, 0.2578, 0.6746], ["S", "16b", 0.068, 0.2085, 0.5234]], "relaxed_in": "r²SCAN+rVV10", "starting_structure": "a guess, made by putting other elements into another crystal's structure, and relaxing or resizing it with learned potentials"}, "values": {"filled_shells": {"Rb 4p": {"electrons_per_atom": 6.0, "centre_eV": -9.57, "lower_mark_eV": -9.6, "upper_mark_eV": -9.5}, "Sc 3d": {"electrons_per_atom": 1.6, "centre_eV": null, "lower_mark_eV": null, "upper_mark_eV": -0.5}, "P 3p": {"electrons_per_atom": 2.9, "centre_eV": null, "lower_mark_eV": null, "upper_mark_eV": -2.8}, "S 3p": {"electrons_per_atom": 4.6, "centre_eV": -1.9, "lower_mark_eV": -5.2, "upper_mark_eV": -0.3}}, "shares_within_0.3_eV_of_the_valence_band_top_percent": {"S 3p": 93, "Sc 3d": 2, "P 3p": 2, "the rest": 3}, "shares_within_0.3_eV_of_the_conduction_band_bottom_percent": {"Sc 3d": 60, "S 3p": 16, "P 3p": 8, "the rest": 16}, "shares_of_the_highest_filled_state_percent": {"S 3p": 92, "P 3p": 3, "Sc 3d": 1, "the rest": 4}, "shares_of_the_lowest_empty_state_percent": {"Sc 3d": 60, "S 3p": 14, "P 3p": 9, "the rest": 17}}, "ground_state": {"method": "r²SCAN+rVV10", "program": "our DFT code", "energy_above_hull_meV_per_atom": 11, "magnetic_order": "none"}, "notes_on_the_results": {"notes": ["Part of Sc 3d lies far down, among the s bands, which pull its lower mark down to −8.9 eV, and can pull its centre too, which comes out at −2.18 eV, so neither is given as a value.", "Part of P 3p lies far down, among the s bands, which pull its lower mark down to −12.5 eV, and can pull its centre too, which comes out at −6.75 eV, so neither is given as a value.", "The highest energy at which Rb 4p holds most of the states is −9.54 eV, and the next band begins 0.30 eV above that."]}, "run_times": {"this_property": ["Our DFT code, r²SCAN+rVV10 single point with density of states (20 atoms, 4×4×4 k-mesh, 8×8×8 k-mesh for the density of states): 68 s on 16 vCPUs (AMD EPYC)."]}}